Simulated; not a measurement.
{"film": "amorphous In–Zn oxide (In:Zn = 1:2)", "defect": "one Cl in place of an O", "method": "Plane-wave PAW DFT in our DFT code, at the one k-point (¼, ¼, ¼) and at the film's own fixed lattice. r²SCAN found the structures, with the middle of a smooth cutoff at 330 eV in the searches and then at 540 eV. HSE06, DD-PBE0 and HISS are single points at those structures, at 510 eV. DD-PBE0 has 1/ε∞ = 0.249 of exact exchange, by the film's calculated ε∞, and HISS is a double range-separated hybrid. An even number of electrons was relaxed without spin, and then tested for a lower magnetic state in r²SCAN, but not in the hybrids. \"HSE06, relaxed\" is no single point, but has each structure converged again in HSE06. At each charge DFT relaxed starting structures about the site. Where a first round of those gave a form of the wanted sort, with an even number of electrons, a learned potential proposed more. The lowest form of that sort was taken, which needn't be the lowest in the cell. Where hops were searched, it then settled, step by step, into any lower minimum that it reaches with its charge kept, either over less than 0.2 eV or, if that minimum is no hop away, by a way no higher than its lowest hop. The film wasn't annealed about it. At +1 it's the ion Cl⁻ at the chosen O's site, or within 2.5 Å of it. At −1, r²SCAN searched for a form that traps two further electrons on metals, of which one lies within 4.2 Å of that site or of the ion. Where there is none, or the level (+1/−1) lies over the conduction edge, it's a shallow donor as far as this search shows, and any such trap is at most metastable. Its starts had the ion at or beside its site, so that form and level are for an ion that has had no time to diffuse away. Parting into a neutral vacancy and a distant ion is often lower, and is estimated apart, where both were calculated. That adds the vacancy's formation energy to that of the added ion that is its cell's lowest in r²SCAN, with no interaction or barrier. Charge 0 wasn't searched, since all three traps of one electron that we tested gave it to the band in a larger cell. A hop moves the defect by over 1.5 Å, or changes which anions are bonded to each other. It keeps its charge all the way, and in r²SCAN has a barrier back of at least 0.15 eV. Ways on which the charge leaves for a band weren't aimed at, and don't count. A move of under 2.5 Å counts only if the ion both loses a metal and gains one. Changing places with an O was hardly searched. A hop may only cross the void that it's in, and leaving that can take several times as much, so the lowest doesn't show how mobile it is. Its hops were aimed at places between the film's atoms. Most leave its own site vacant, though an O may move in. Those by way of a second vacancy, which may be far lower, weren't searched. A hop's barrier is r²SCAN's highest saddle over the start, with no zero-point energy or correction for images. Where it has several, those within 0.1 eV of that one were tested too, and some lower ones, as where its prefactor is large. Its rate adds the waiting time over any of them that lengthens the wait by a quarter or more in some method. An untested one may still be the slowest. A rate is along that one way, and counts no time in any minimum but the start. A hop's end may fall further. A single hop may be undone, so these aren't the activation energies of diffusion. Rates are from harmonic transition-state theory with quantum modes and no thermal expansion, times Skodje and Truhlar's tunnelling factor for a parabolic barrier. A prefactor is one saddle's rate divided by exp(−barrier/kT), so it includes the zero-point energy, which the barrier leaves out. Every method's rate has r²SCAN's prefactor, in which any other mode within 15 cm⁻¹ of zero counts as 15. A hop is a site's lowest of its sort in r²SCAN, even where the defect would sooner ionise. A site has no value where none of that sort was converged, and may have none where its search suggests a lower one, so those that have one needn't be typical. Nor has it one in a method in which the hop is shallow, with a filled level at its start or a counted saddle over the conduction edge or within 0.3 eV of it. Of a site's hops that end with the same sort of bonds among anions, only the lowest counts, and none does where a lower way was left unjoined. Two sites that lead to one form and hop count once. Each quantity is over the sites that have it in all the methods shown, if there are at least four, and a method that lacks over a fifth of its sites isn't shown. Any groups are by the metals about the defect's anion at the start.", "film's_making": "The film is modelled by 7 cubic, periodic and stoichiometric cells of 156 atoms, with no surface and no hydrogen of their own. A learned potential cooled each from a melt, at 10 K/ps from 1,900 to 700 K, at no pressure. 1 more of this film's cells was dropped for beginning to crystallise. r²SCAN relaxed the cells to zero pressure, though a cube keeps a shear stress of about 1 GPa, and aged them: it put a vacancy (neutral, and +2) or a proton at each O, or a hydride beside each metal atom, relaxed, undid that and relaxed again, and kept any form that was over 0.04 eV lower with no O–O or metal–metal bond. A wider search can still find lower ones. A sputtered or ALD film isn't made so, and its structure may differ.", "known_errors": {"hops": "At 14 sites of seven such defects in two compositions, r²SCAN's search was repeated with about twice the starts and paths. Two, of F and Cl in an O's place, found lower starts and hadn't ended. Of the others' 14 lowest barriers, eight stayed within 0.05 eV, and six fell, by 3 to 23%, so a lower hop is often missed. Converged again in cells four times as large, in r²SCAN at the lower cutoff, 13 barriers moved by 0.06 eV (root mean square; 4% of their mean), and one of them by about 20%. Another, which moves 26 atoms, didn't converge there. At the same structures, 94 r²SCAN barriers, none of them O₂'s, differed in VASP by 0.05 eV (root mean square; 4% of their mean), and the oxide ion's by 9%. Against the RPA at the same structures, 131 barriers of F, Cl, N₂ and the oxide ion differed by 8% in r²SCAN, 4% in HSE06, 5% in DD-PBE0 and 14% in HISS (root mean squares, over their mean of 1.3 eV). These defects' prefactors weren't tested, and nor was the harmonic approximation."}, "lab_check": {"hops": "We know of no measured barrier or rate that is surely this defect's, so these values are unchecked."}, "density_g/cm³": 6.17, "sites": "7 in 7 cells, each an O that was chosen at random, apart from its cell's others", "of_which_are_in_a_lower_form_of_their_cell,_to_which_the_defect_led,_and_needn't_be_typical": 2, "sites_at_which_a_hop_was_found,_by_charge": {"+1": 7}, "the barrier of the lowest hop found at charge +1 (Cl moves to another place), in eV": {"sites": 6, "mean": {"r²SCAN": 1.76, "HSE06": 1.79, "DD-PBE0": 1.8, "HISS": 1.83, "HSE06, relaxed": 1.79}, "standard_deviation": {"r²SCAN": 0.7, "HSE06": 0.82, "DD-PBE0": 0.82, "HISS": 0.99, "HSE06, relaxed": 0.81}, "least": {"r²SCAN": 0.68, "HSE06": 0.59, "DD-PBE0": 0.59, "HISS": 0.39, "HSE06, relaxed": 0.58}, "most": {"r²SCAN": 2.5, "HSE06": 2.65, "DD-PBE0": 2.65, "HISS": 2.82, "HSE06, relaxed": 2.61}}, "log10 of the rate per second of the lowest hop found at charge +1 (Cl moves to another place), at 100 °C": {"sites": 6, "mean": {"r²SCAN": -10.9, "HSE06": -11.3, "DD-PBE0": -11.4, "HISS": -11.8, "HSE06, relaxed": -11.2}, "standard_deviation": {"r²SCAN": 8.7, "HSE06": 10.2, "DD-PBE0": 10.2, "HISS": 12.5, "HSE06, relaxed": 10.1}}, "log10 of the rate per second of the lowest hop found at charge +1 (Cl moves to another place), at 250 °C": {"sites": 6, "mean": {"r²SCAN": -4.0, "HSE06": -4.3, "DD-PBE0": -4.4, "HISS": -4.7, "HSE06, relaxed": -4.3}, "standard_deviation": {"r²SCAN": 6.1, "HSE06": 7.1, "DD-PBE0": 7.1, "HISS": 8.7, "HSE06, relaxed": 7.1}}, "log10 of the rate per second of the lowest hop found at charge +1 (Cl moves to another place), at 400 °C": {"sites": 6, "mean": {"r²SCAN": -0.2, "HSE06": -0.5, "DD-PBE0": -0.5, "HISS": -0.7, "HSE06, relaxed": -0.4}, "standard_deviation": {"r²SCAN": 4.6, "HSE06": 5.4, "DD-PBE0": 5.4, "HISS": 6.7, "HSE06, relaxed": 5.4}}}